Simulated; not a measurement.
{"formula": "AgGaCr4Se8", "space_group": "F-43m", "property": "Bader charges", "method": {"name": "r²SCAN, with Bader's analysis of the density", "program": "our DFT code", "known_error": "In our tests on over 100 crystals, our DFT code's and VASP's mean charges of an element differed by 0.01 e in the median, and by about 0.3 e at most, in perchlorates, where our DFT code's match a calculation with all the electrons."}, "notes": ["Sites are numbered by element in the order of the structure's list, and are given only where an element's atoms differ by 0.05 e or more.", "A Bader charge is not an oxidation state: in a salt it's usually smaller, and in an alloy it also counts how the atoms share the space.", "Our own script averages the atoms' charges, and gives any maximum of the density on a bond between two like atoms of a non-metal or metalloid to those atoms.", "The remaining notes are on the crystal's structure and ground state.", "r²SCAN can choose the wrong magnetic order, or give one to a crystal that really has none."], "caution": "The crystal's structure or ground state is in some doubt; see the notes after the results.", "values": {"mean_charges_e": {"Ag": 0.35, "Ga": 1.09, "Cr": 1.26, "Se": -0.81}, "charges_of_unlike_sites_e": {"Se1": -0.87, "Se2": -0.75}, "mean_basin_volumes_Å3": {"Ag": 22.3, "Ga": 15.8, "Cr": 10.9, "Se": 27.5}}, "structure": {"cell": {"a": 10.648}, "sites": [["Ag", "4a", 0, 0, 0], ["Ga", "4c", 0.25, 0.25, 0.25], ["Cr", "16e", 0.6287, 0.6287, 0.6287], ["Se", "16e", 0.3838, 0.3838, 0.3838], ["Se", "16e", 0.8616, 0.8616, 0.8616]], "relaxed_in": "r²SCAN", "starting_structure": "a guess, made by putting other elements into another crystal's structure, and relaxing or resizing it with learned potentials"}, "ground_state": {"method": "r²SCAN", "program": "our DFT code", "energy_above_hull_meV_per_atom": 0, "magnetic_order": "ferromagnetic"}, "notes_on_the_results": {"notes": ["The remaining notes are on the crystal's structure and ground state.", "The gap depends on the magnetic order: on the k-points of the final runs in r²SCAN, an order with opposed spins at +1.1 meV per Cr has a gap about 0.6 eV wider than the given order's.", "Calculated moments can open a gap as narrow as this crystal's in one that is really a metal, as r²SCAN's do in TaSe₂, though a real gap may also be wider."]}, "run_times": {"this_property": ["Our DFT code, r²SCAN single point with Bader charges (14 atoms, 128 k-points, spin-polarised): 65 s on 4 vCPUs (AMD EPYC)."]}}